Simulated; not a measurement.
{"material": "F-43m BN(110) on P2₁/c La₂SiO₅(100)", "family": "junctions of semiconductors and insulators", "design": {"substrate": "La2SiO5", "film": "BN F-43m", "fit": 1}, "method": "One abrupt interface between two stoichiometric slabs in vacuum, at 0 K, with the film strained to the substrate. Indices are on the axes of each space group's standard setting. Each crystal was relaxed beforehand in r²SCAN+rVV10 in VASP. The learned potential PET-MAD ranked its faces and endings, and with D3 chose the arrangement, and but for magnetic metals and some other magnets set the film's thinning and inner displacements and each slab's far face, which DFT holds as they are. r²SCAN+rVV10 in our DFT code (PAW, 480 eV, dipole correction) relaxed up to 6 Å on each side of the interface, and the same atoms of each slab alone, for up to three pairs of endings. The values are those of the pair with the highest work of separation less the cost of its two cuts, which is the potential's less what the bare slabs gain in DFT. Band edges are those of the unstrained bulk crystals in HSE06, plus any spin–orbit shift from r²SCAN in VASP, lined up by the atoms' potentials in each slab's middle, and followed to the interface along any field there.", "check_against_measurements": {"summary": "The valence offsets were compared with published measurements on 103 pairs, whatever face was measured, and the conduction offsets on 40, many of them derived from measured gaps. They were 0.91 and 0.93 eV off (root mean square). Half of the valence offsets were within 0.38 eV, but 19 missed by over 1 eV, and the worst by 3.9 eV. Sorted afterwards, those with a face that is said to be made neutral by a partly filled plane, or with a warning of a field, did no better than predicting no change, and those with a gap of over 6 eV were about 1.2 eV off. The work and the dipole are unchecked. About a fifth of the library was added after this comparison: most of its magnets, ordered alloys and semimetals, every crystal of over 24 atoms, and those with Pr, Nd or a noble gas.", "properties": {"valence offset": {"bar": "missed, with a mean error in a change of 0.92 eV, against a bar of 0.35 and 1.76 for predicting no change", "least_change_taken_as_resolved": "0.95 eV"}, "conduction offset": {"bar": "missed, with a mean error in a change of 0.70 eV, against a bar of 0.35 and 1.42 for predicting no change", "least_change_taken_as_resolved": "0.95 eV"}}}, "known_limit": "Our DFT code often warns that a k-mesh, which is shifted off Γ, lacks the crystal's symmetry. For 107 bulk crystals with that warning, the HSE06 gaps were within 0.1 eV of VASP's. Its effect on the slabs is untested.", "warnings": ["Only those faces of La₂SiO₅ that have small cells were tried, so it may have one of lower energy.", "Nothing tests how far the two crystals would react in time, or whether this interface could be grown. Other faces, endings or oxygen contents can give very different values."], "substrate": {"formula": "La2SiO5", "space_group": "P2_1/c", "lattice_lengths_A": [9.279, 7.502, 7.012], "face": "(100)", "cells_in_the_ending": 1, "outer_planes_before_relaxing": "La₂O₂, O₂ at 0.4 Å, Si₂O₂ at 1.0 Å, O₄ at 2.6 Å", "on_the_relaxed_bare_face": "each element's outermost atom lies at a depth of 0.0 Å for O, 0.1 Å for La and 0.6 Å for Si", "hse06_gap_eV": 6.24, "r2scan_rvv10_gap_without_spin_orbit_coupling_eV": 5.07, "spin_orbit_coupling_included": true, "bare_ionisation_energy_eV": 6.05, "bare_electron_affinity_eV": -0.2}, "film": {"formula": "BN", "space_group": "F-43m", "lattice_lengths_A": [3.611, 3.611, 3.611], "face": "(110)", "cells_in_the_ending": 1, "outer_planes_before_relaxing": "BN, BN at 1.3 Å, BN at 2.6 Å", "on_the_relaxed_bare_face": "each element's outermost atom lies at a depth of 0.0 Å for N and 0.2 Å for B", "note": "The lattice lengths are the unstrained crystal's, and the bare levels the strained film's.", "hse06_gap_eV": 5.79, "r2scan_rvv10_gap_without_spin_orbit_coupling_eV": 4.96, "spin_orbit_coupling_included": false, "bare_ionisation_energy_eV": 7.9, "bare_electron_affinity_eV": 2.11}, "fit": "6 cells of BN(110) on 1 of La₂SiO₅(100), with [001] along [001], in 52.6 Å² and 228 atoms; the film is strained by −2.1% and −2.9% in the plane and +0.7% along its normal", "values": {"valence_offset_eV": 0.94, "conduction_offset_eV": 0.49, "work_of_separation_J_per_m2": 1.14, "shortest_distance_across_A": 1.53, "interface_dipole_eV": 2.79, "alignment": "staggered (type II), with the lower conduction edge in La₂SiO₅ and the higher valence edge in BN"}, "standard_errors": {}, "definitions": {"valence_offset_eV": "The film's valence edge less the substrate's.", "conduction_offset_eV": "The film's conduction edge less the substrate's.", "work_of_separation_J_per_m2": "The energy to part the interface into two relaxed slabs, with the film still strained.", "shortest_distance_across_A": "The shortest distance between an atom of the substrate and one of the film.", "interface_dipole_eV": "How far joining raises the film's levels against the substrate's, from where a common vacuum level puts them."}, "search": ["the learned potential PET-MAD, with D3's dispersion, relaxed 32 placings, and has a work of separation of 1.31 J/m² for this one", "La₂SiO₅ ends, before relaxing and in one cell of its face, in La₂O₂, O₂ at 0.4 Å, Si₂O₂ at 1.0 Å, O₄ at 2.6 Å", "BN ends, before relaxing and in one cell of its face, in BN, BN at 1.3 Å, BN at 2.6 Å"], "other_endings": [], "bonding": "shortest distance across 1.53 Å (B–O, the film's atom first); contacts within 1.17 times their covalent radii and 0.7 Å of both atoms' shortest: B–O 3.8 per nm² at 1.53 Å, N–La 15.2 per nm² at 2.73–3.20 Å, B–La 7.6 per nm² at 2.79–3.08 Å", "structure": {"cell_A": [[7.012, 0.0, 0.0], [0.0, 7.502, 0.0], [0.0, 0.0, 53.76]], "symbols": "O O La La O O Si Si O O O O O O La La La La O O O O O O Si Si O O La La O O O O La La O O Si Si O O O O O O La La La La O O O O O O Si Si O O La La O O O O La La O O Si Si O O O O O O La La La La O O O O O O Si Si O O La La O O B N B N B N B N B N B N B N B N B N B N B N B N B N B N B N B N B N B N B N B N B N B N B N B N B N B N B N B N B N B N B N B N B N B N B N B N B N B N B N B N B N B N B N B N B N B N B N B N B N B N B N B N B N B N B N B N B N B N B N B N B N B N B N B N B N B N", "substrate_atoms": 96, "positions_from_the_learned_potential_A": [[3.19, 2.06, 7.42], [6.69, 1.68, 7.43], [3.08, 4.42, 7.4], [6.58, 6.83, 7.4], [5.38, 4.18, 7.38], [1.88, 7.06, 7.38], [3.0, 0.57, 8.01], [6.5, 3.17, 8.01], [0.81, 4.18, 8.05], [4.32, 7.07, 8.05], [2.75, 0.82, 9.65], [6.26, 2.93, 9.66], [3.13, 4.63, 9.65], [6.64, 6.61, 9.65], [0.79, 4.69, 10.53], [4.3, 6.56, 10.53], [4.02, 2.74, 10.78], [0.52, 1.01, 10.78], [1.76, 2.82, 11.66], [5.26, 0.93, 11.66], [2.02, 6.49, 11.73], [5.53, 4.76, 11.73], [4.12, 3.22, 13.24], [0.61, 0.53, 13.24], [1.83, 6.92, 13.29], [5.33, 4.34, 13.29], [6.6, 3.47, 13.87], [3.09, 0.28, 13.87], [1.92, 2.6, 14.09], [5.43, 1.15, 14.09], [1.59, 5.65, 14.25], [5.09, 5.61, 14.25], [0.29, 1.86, 15.88], [3.79, 1.89, 15.88], [6.96, 4.91, 16.04], [3.46, 6.35, 16.04], [2.29, 4.03, 16.26], [5.79, 7.22, 16.26], [0.05, 0.58, 16.83], [3.55, 3.17, 16.83], [4.77, 4.28, 16.89], [1.26, 6.97, 16.89], [6.86, 0.99, 18.41], [3.36, 2.76, 18.41], [0.12, 4.7, 18.47], [3.62, 6.55, 18.47], [4.86, 4.69, 19.36], [1.36, 6.57, 19.36], [1.06, 2.82, 19.56], [4.57, 0.94, 19.56], [5.81, 2.8, 20.46], [2.3, 0.95, 20.46], [6.07, 6.51, 20.51], [2.57, 4.74, 20.51], [1.16, 3.22, 22.04], [4.66, 0.53, 22.04], [5.88, 6.92, 22.09], [2.37, 4.34, 22.09], [3.64, 3.47, 22.67], [0.13, 0.28, 22.67], [5.97, 2.6, 22.88], [2.47, 1.15, 22.88], [5.64, 5.65, 23.04], [2.13, 5.61, 23.04], [4.34, 1.86, 24.67], [0.83, 1.89, 24.67], [4.0, 4.91, 24.83], [0.5, 6.35, 24.83], [6.34, 4.03, 25.05], [2.83, 7.22, 25.05], [4.1, 0.58, 25.63], [0.59, 3.17, 25.63], [1.8, 4.28, 25.68], [5.31, 6.97, 25.68], [3.9, 0.98, 27.21], [0.39, 2.77, 27.21], [4.19, 4.67, 27.22], [0.69, 6.58, 27.22], [1.9, 4.73, 28.12], [5.4, 6.52, 28.12], [5.13, 2.84, 28.41], [1.62, 0.91, 28.41], [2.81, 2.83, 29.18], [6.32, 0.91, 29.18], [3.27, 6.3, 29.47], [6.77, 4.95, 29.47], [5.11, 3.57, 30.75], [1.6, 0.18, 30.75], [3.04, 6.93, 30.99], [6.55, 4.31, 30.99], [0.53, 3.03, 31.2], [4.03, 0.71, 31.2], [2.89, 3.01, 31.48], [6.4, 0.74, 31.48], [3.46, 5.71, 32.04], [6.96, 5.53, 32.04], [0.85, 5.62, 46.15], [1.51, 6.87, 46.38], [2.42, 6.87, 45.11], [3.28, 5.62, 45.09], [4.17, 5.62, 43.77], [1.55, 6.87, 43.79], [2.42, 6.87, 42.51], [3.3, 5.62, 42.51], [0.66, 5.62, 41.22], [1.54, 6.87, 41.22], [2.42, 6.87, 39.93], [3.3, 5.62, 39.94], [4.17, 5.62, 38.65], [1.54, 6.87, 38.65], [2.42, 6.87, 37.36], [3.3, 5.62, 37.36], [4.16, 5.62, 36.06], [1.54, 6.87, 36.08], [2.4, 6.85, 34.75], [3.28, 5.63, 34.74], [4.2, 5.67, 33.35], [1.48, 6.87, 33.49], [4.36, 5.62, 46.15], [5.02, 6.87, 46.38], [5.92, 6.87, 45.11], [6.79, 5.62, 45.09], [0.66, 5.62, 43.77], [5.05, 6.87, 43.79], [5.92, 6.87, 42.51], [6.8, 5.62, 42.51], [4.17, 5.62, 41.22], [5.05, 6.87, 41.22], [5.92, 6.87, 39.93], [6.8, 5.62, 39.94], [0.66, 5.62, 38.65], [5.05, 6.87, 38.65], [5.92, 6.87, 37.36], [6.8, 5.62, 37.36], [0.65, 5.62, 36.06], [5.05, 6.87, 36.08], [5.92, 6.85, 34.76], [6.78, 5.61, 34.74], [0.7, 5.58, 33.35], [5.04, 6.92, 33.5], [0.85, 0.62, 46.15], [1.51, 1.87, 46.38], [2.42, 1.87, 45.11], [3.28, 0.62, 45.09], [4.17, 0.62, 43.77], [1.55, 1.87, 43.79], [2.42, 1.87, 42.51], [3.3, 0.62, 42.51], [0.66, 0.62, 41.22], [1.54, 1.87, 41.22], [2.42, 1.87, 39.93], [3.3, 0.62, 39.94], [4.17, 0.62, 38.65], [1.54, 1.87, 38.65], [2.42, 1.87, 37.36], [3.3, 0.62, 37.36], [4.17, 0.61, 36.11], [1.55, 1.87, 36.09], [2.44, 1.87, 34.82], [3.28, 0.62, 34.79], [4.35, 0.63, 33.76], [1.53, 1.86, 33.52], [4.36, 0.62, 46.15], [5.02, 1.87, 46.38], [5.92, 1.87, 45.11], [6.79, 0.62, 45.09], [0.66, 0.62, 43.77], [5.05, 1.87, 43.79], [5.92, 1.87, 42.51], [6.8, 0.62, 42.51], [4.17, 0.62, 41.22], [5.05, 1.87, 41.22], [5.92, 1.87, 39.93], [6.8, 0.62, 39.94], [0.66, 0.62, 38.65], [5.05, 1.87, 38.65], [5.92, 1.87, 37.36], [6.8, 0.62, 37.36], [0.67, 0.61, 36.12], [5.05, 1.87, 36.09], [5.94, 1.87, 34.83], [6.8, 0.62, 34.81], [0.88, 0.6, 33.8], [5.04, 1.88, 33.52], [0.85, 3.12, 46.15], [1.51, 4.37, 46.38], [2.42, 4.37, 45.11], [3.28, 3.12, 45.09], [4.17, 3.12, 43.77], [1.55, 4.37, 43.79], [2.42, 4.37, 42.51], [3.3, 3.12, 42.51], [0.66, 3.12, 41.22], [1.54, 4.37, 41.22], [2.42, 4.37, 39.93], [3.3, 3.12, 39.94], [4.17, 3.12, 38.65], [1.54, 4.37, 38.65], [2.42, 4.37, 37.36], [3.3, 3.12, 37.36], [4.18, 3.13, 36.12], [1.54, 4.38, 36.08], [2.41, 4.39, 34.76], [3.29, 3.12, 34.81], [4.39, 3.14, 33.8], [1.54, 4.32, 33.5], [4.36, 3.12, 46.15], [5.02, 4.37, 46.38], [5.92, 4.37, 45.11], [6.79, 3.12, 45.09], [0.66, 3.12, 43.77], [5.05, 4.37, 43.79], [5.92, 4.37, 42.51], [6.8, 3.12, 42.51], [4.17, 3.12, 41.22], [5.05, 4.37, 41.22], [5.92, 4.37, 39.93], [6.8, 3.12, 39.94], [0.66, 3.12, 38.65], [5.05, 4.37, 38.65], [5.92, 4.37, 37.36], [6.8, 3.12, 37.36], [0.67, 3.13, 36.11], [5.05, 4.37, 36.08], [5.9, 4.4, 34.75], [6.79, 3.13, 34.79], [0.84, 3.12, 33.76], [4.99, 4.37, 33.49]], "relaxed_positions_A": [[3.19, 2.06, 7.42], [6.69, 1.68, 7.43], [3.08, 4.42, 7.4], [6.58, 6.83, 7.4], [5.38, 4.18, 7.38], [1.88, 7.06, 7.38], [3.0, 0.57, 8.01], [6.5, 3.17, 8.01], [0.81, 4.18, 8.05], [4.32, 7.07, 8.05], [2.75, 0.82, 9.65], [6.26, 2.93, 9.66], [3.13, 4.63, 9.65], [6.64, 6.61, 9.65], [0.79, 4.69, 10.53], [4.3, 6.56, 10.53], [4.02, 2.74, 10.78], [0.52, 1.01, 10.78], [1.76, 2.82, 11.66], [5.26, 0.93, 11.66], [2.02, 6.49, 11.73], [5.53, 4.76, 11.73], [4.12, 3.22, 13.24], [0.61, 0.53, 13.24], [1.83, 6.92, 13.29], [5.33, 4.34, 13.29], [6.6, 3.47, 13.87], [3.09, 0.28, 13.87], [1.92, 2.6, 14.09], [5.43, 1.15, 14.09], [1.59, 5.65, 14.25], [5.09, 5.61, 14.25], [0.29, 1.86, 15.88], [3.79, 1.89, 15.88], [6.96, 4.91, 16.04], [3.46, 6.35, 16.04], [2.29, 4.03, 16.26], [5.79, 7.22, 16.26], [0.05, 0.58, 16.83], [3.55, 3.17, 16.83], [4.77, 4.28, 16.89], [1.26, 6.97, 16.89], [6.86, 0.99, 18.41], [3.36, 2.76, 18.41], [0.12, 4.7, 18.47], [3.62, 6.55, 18.47], [4.86, 4.69, 19.36], [1.36, 6.57, 19.36], [1.06, 2.82, 19.56], [4.57, 0.94, 19.56], [5.81, 2.8, 20.46], [2.3, 0.95, 20.46], [6.07, 6.51, 20.51], [2.57, 4.74, 20.51], [1.16, 3.22, 22.04], [4.66, 0.53, 22.04], [5.88, 6.92, 22.09], [2.37, 4.34, 22.09], [3.64, 3.47, 22.67], [0.13, 0.28, 22.67], [5.97, 2.6, 22.88], [2.47, 1.15, 22.88], [5.64, 5.65, 23.04], [2.13, 5.61, 23.04], [4.34, 1.86, 24.67], [0.83, 1.89, 24.67], [4.0, 4.91, 24.83], [0.5, 6.35, 24.83], [6.34, 4.03, 25.05], [2.83, 7.22, 25.05], [4.1, 0.58, 25.63], [0.59, 3.17, 25.63], [1.8, 4.28, 25.68], [5.31, 6.97, 25.68], [3.9, 0.98, 27.22], [0.39, 2.77, 27.22], [4.19, 4.67, 27.24], [0.69, 6.59, 27.24], [1.9, 4.73, 28.12], [5.41, 6.52, 28.12], [5.13, 2.84, 28.42], [1.63, 0.91, 28.42], [2.81, 2.85, 29.2], [6.31, 0.9, 29.2], [3.27, 6.32, 29.48], [6.78, 4.93, 29.48], [5.12, 3.55, 30.77], [1.61, 0.2, 30.77], [3.05, 6.94, 31.0], [6.56, 4.31, 31.0], [0.53, 3.03, 31.25], [4.04, 0.72, 31.25], [2.91, 3.01, 31.51], [6.41, 0.74, 31.51], [3.46, 5.71, 32.05], [6.97, 5.54, 32.05], [0.84, 5.63, 46.19], [1.5, 6.88, 46.43], [2.41, 6.88, 45.16], [3.27, 5.63, 45.14], [4.16, 5.62, 43.81], [1.53, 6.87, 43.83], [2.4, 6.87, 42.55], [3.28, 5.62, 42.55], [0.65, 5.62, 41.27], [1.53, 6.87, 41.27], [2.4, 6.87, 39.98], [3.28, 5.62, 39.98], [4.16, 5.62, 38.69], [1.53, 6.87, 38.69], [2.4, 6.87, 37.41], [3.28, 5.62, 37.41], [4.14, 5.63, 36.09], [1.53, 6.87, 36.12], [2.4, 6.85, 34.78], [3.26, 5.63, 34.78], [4.19, 5.67, 33.39], [1.49, 6.88, 33.51], [4.34, 5.63, 46.19], [5.0, 6.88, 46.43], [5.91, 6.88, 45.16], [6.78, 5.63, 45.14], [0.65, 5.62, 43.81], [5.04, 6.87, 43.83], [5.91, 6.87, 42.55], [6.79, 5.62, 42.55], [4.16, 5.62, 41.27], [5.04, 6.87, 41.27], [5.91, 6.87, 39.98], [6.79, 5.62, 39.98], [0.65, 5.62, 38.69], [5.04, 6.87, 38.69], [5.91, 6.87, 37.41], [6.79, 5.62, 37.41], [0.64, 5.62, 36.09], [5.04, 6.87, 36.12], [5.91, 6.85, 34.79], [6.77, 5.61, 34.78], [0.69, 5.59, 33.39], [5.04, 6.93, 33.53], [0.84, 0.62, 46.19], [1.5, 1.88, 46.43], [2.41, 1.87, 45.16], [3.27, 0.62, 45.14], [4.16, 0.62, 43.81], [1.53, 1.87, 43.83], [2.4, 1.87, 42.55], [3.28, 0.62, 42.55], [0.65, 0.62, 41.27], [1.53, 1.87, 41.27], [2.4, 1.87, 39.98], [3.28, 0.62, 39.98], [4.16, 0.62, 38.69], [1.53, 1.87, 38.69], [2.4, 1.87, 37.41], [3.28, 0.62, 37.41], [4.17, 0.61, 36.15], [1.53, 1.87, 36.14], [2.43, 1.87, 34.85], [3.27, 0.62, 34.83], [4.33, 0.63, 33.78], [1.52, 1.86, 33.56], [4.34, 0.62, 46.19], [5.0, 1.88, 46.43], [5.91, 1.87, 45.16], [6.78, 0.62, 45.14], [0.65, 0.62, 43.81], [5.04, 1.87, 43.83], [5.91, 1.87, 42.55], [6.79, 0.62, 42.55], [4.16, 0.62, 41.27], [5.04, 1.87, 41.27], [5.91, 1.87, 39.98], [6.79, 0.62, 39.98], [0.65, 0.62, 38.69], [5.04, 1.87, 38.69], [5.91, 1.87, 37.41], [6.79, 0.62, 37.41], [0.66, 0.61, 36.16], [5.04, 1.87, 36.14], [5.94, 1.88, 34.85], [6.79, 0.62, 34.85], [0.88, 0.59, 33.86], [5.03, 1.89, 33.57], [0.84, 3.13, 46.19], [1.5, 4.38, 46.43], [2.41, 4.38, 45.16], [3.27, 3.12, 45.14], [4.16, 3.12, 43.81], [1.53, 4.37, 43.83], [2.4, 4.37, 42.55], [3.28, 3.12, 42.55], [0.65, 3.12, 41.27], [1.53, 4.37, 41.27], [2.4, 4.37, 39.98], [3.28, 3.12, 39.98], [4.16, 3.12, 38.69], [1.53, 4.37, 38.69], [2.4, 4.37, 37.41], [3.28, 3.12, 37.41], [4.17, 3.13, 36.16], [1.53, 4.38, 36.12], [2.4, 4.4, 34.79], [3.28, 3.12, 34.85], [4.39, 3.15, 33.86], [1.53, 4.32, 33.53], [4.34, 3.13, 46.19], [5.0, 4.38, 46.43], [5.91, 4.38, 45.16], [6.78, 3.12, 45.14], [0.65, 3.12, 43.81], [5.04, 4.37, 43.83], [5.91, 4.37, 42.55], [6.79, 3.12, 42.55], [4.16, 3.12, 41.27], [5.04, 4.37, 41.27], [5.91, 4.37, 39.98], [6.79, 3.12, 39.98], [0.65, 3.12, 38.69], [5.04, 4.37, 38.69], [5.91, 4.37, 37.41], [6.79, 3.12, 37.41], [0.66, 3.13, 36.15], [5.03, 4.38, 36.12], [5.9, 4.4, 34.78], [6.78, 3.13, 34.83], [0.83, 3.12, 33.78], [4.99, 4.37, 33.52]], "largest_force_eV_per_A": 0.203}, "run_times": ["structure search with the learned potential PET-MAD and D3 (228 atoms): 604 s on 16 vCPUs (Intel Xeon).", "r²SCAN+rVV10 potentials and edges of a bulk crystal in our DFT code, 2 runs (2 to 32 atoms): 5 to 19 s each on 16 vCPUs (AMD EPYC, Intel Xeon).", "HSE06 band edges of a bulk crystal in our DFT code (32 atoms): 12 s on 60 vCPUs (AMD EPYC).", "HSE06 band edges of a bulk crystal in our DFT code (2 atoms): 6 s on 16 vCPUs (AMD EPYC).", "r²SCAN+rVV10 relaxation of a slab in our DFT code, 3 runs (96 to 228 atoms): 69 to 572 s each on 16 vCPUs (AMD EPYC).", "r²SCAN+rVV10 single point of a slab in our DFT code, 3 runs (96 to 228 atoms): 58 to 210 s each on 16 vCPUs (AMD EPYC, Intel Xeon)."]}